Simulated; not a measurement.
{"series": "Core-level shifts of Al in silicon", "what_changes": "its site, its partner and the charge", "about": "These values are gathered from the members' own records, and the series may have further members that aren't given here. A pair of members is compared in the methods that have both. The methods disagree on it if two put it in opposite orders, each by more than any stated margin, and it's otherwise too close to tell if one is within that margin. Signs are counted likewise. A percentage is null where the mean size is within the margin. Agreement between methods doesn't show that they're right.", "quantities": [{"quantity": "its Al 2p shift, against the line of Al_Si(-1) in the same crystal, in eV", "methods_and_checks": ["Each is a ΔSCF shift in VASP, with a whole core hole, on r²SCAN's structure in a cell of 216 sites, and is positive for a higher binding energy. A small v is a vacancy. This method missed its lab check: r²SCAN's shifts of hosts' atoms were a mean 56% off those measured for the same bonds at surfaces, at interfaces and in films, mostly too large at charged defects and too small at neutral ones, and its shifts of guests were 89% off. That of Si–H in silicon had the wrong sign, and no metal's line was checked. In our tests on a few gas molecules, the frozen core of this PAW file for Al put two Al 2p shifts a mean 0.15 eV (12%) off all-electron ΔSCF's in PySCF. With one k-point, atoms that should be alike beside a deep defect in silicon can differ in their places and shifts, and the most shifted of them is the one given. "], "members": [{"member": "Al_Si–As_Si(0)", "note": "The Al has 3 Si at 2.41 Å and 1 As at 2.48 Å.", "r²SCAN": 0.82, "HSE06": 0.83, "PBEsol": 0.75}, {"member": "Al_Si–Au_Si(-2)", "note": "The Al has 3 Si at 2.43 to 2.44 Å and 1 Au at 2.47 Å. With the hole the lowest empty level lies only 0.16 eV in PBEsol above the highest filled one, at this k-point. So some charge may have fallen towards that hole, or another final state may lie close by, and this shift is less sure.", "r²SCAN": 0.57, "HSE06": 0.66, "PBEsol": 0.48}, {"member": "Al_Si–Bi_Si(0)", "note": "The Al has 3 Si at 2.39 Å and 1 Bi at 2.66 Å.", "r²SCAN": 0.69, "HSE06": 0.7, "PBEsol": 0.63}, {"member": "Al_Si–C_Si(-1)", "note": "The Al has 1 C at 2.09 Å and 3 Si at 2.47 Å.", "r²SCAN": 0.74, "HSE06": 0.73, "PBEsol": 0.66}, {"member": "Al_Si–C_i(-1)", "note": "The Al has 5 Si at 2.43 to 3.09 Å.", "r²SCAN": 0.78, "HSE06": 0.8, "PBEsol": 0.73}, {"member": "Al_Si–Cu_i(0)", "note": "The Al has 1 Cu at 2.37 Å and 4 Si at 2.37 to 2.48 Å.", "r²SCAN": 0.64, "HSE06": 0.64, "PBEsol": 0.58}, {"member": "Al_Si–F_i(0)", "note": "The Al has 1 F at 1.79 Å and 3 Si at 2.39 Å.", "r²SCAN": 1.32, "HSE06": 1.31, "PBEsol": 1.2}, {"member": "Al_Si–Ge_Si(-1)", "note": "The Al has 3 Si at 2.41 Å and 1 Ge at 2.43 Å.", "r²SCAN": 0.06, "HSE06": 0.05, "PBEsol": 0.05}, {"member": "Al_Si–H_i(0)", "note": "The Al has 1 H at 1.70 Å and 4 Si at 2.38 to 3.07 Å.", "r²SCAN": 1.13, "HSE06": 1.15, "PBEsol": 1.03}, {"member": "Al_Si–Li_i(0)", "note": "The Al has 4 Si at 2.37 to 2.47 Å and 1 Li at 2.44 Å.", "r²SCAN": 0.56, "HSE06": 0.57, "PBEsol": 0.52}, {"member": "Al_Si–N_Si(0)", "note": "The Al has 1 N at 2.12 Å and 3 Si at 2.47 Å.", "r²SCAN": 1.6, "HSE06": 1.62, "PBEsol": 1.46}, {"member": "Al_Si–Na_i(0)", "note": "The Al has 4 Si at 2.36 to 2.51 Å and 1 Na at 2.53 Å.", "r²SCAN": 0.62, "HSE06": 0.64, "PBEsol": 0.58}, {"member": "Al_Si–Ni_i(-1)", "note": "The Al has 4 Si at 2.38 to 2.48 Å and 1 Ni at 2.39 Å.", "r²SCAN": 0.12, "HSE06": 0.11, "PBEsol": 0.1}, {"member": "Al_Si–O_i(+1)", "note": "The Al has 1 O at 1.79 Å and 2 Si at 2.34 Å. With the hole the far atoms feel only part of the charge that they do of a hole in the perfect crystal (75% in r²SCAN and 68% in PBEsol). So some charge may have fallen towards that hole, or another final state may lie close by, and this shift is less sure.", "r²SCAN": 2.36, "HSE06": 2.48, "PBEsol": 2.1}, {"member": "Al_Si–O_i(-1)", "note": "The Al has 1 O at 1.69 Å and 3 Si at 2.40 Å.", "r²SCAN": 0.12, "HSE06": 0.08, "PBEsol": 0.08}, {"member": "Al_Si–Pt_Si(+1)", "note": "The Al has 1 Pt at 2.43 Å and 3 Si at 2.44 Å. With the hole the far atoms feel only part of the charge that they do of a hole in the perfect crystal (69% in r²SCAN and 74% in PBEsol). So some charge may have fallen towards that hole, or another final state may lie close by, and this shift is less sure.", "r²SCAN": 1.19, "HSE06": 1.29, "PBEsol": 1.09}, {"member": "Al_Si–Pt_Si(-1)", "note": "The Al has 1 Pt at 2.42 Å and 3 Si at 2.44 to 2.46 Å. In the search for starts, another spin was too close to this closed shell to tell which is lower.", "r²SCAN": 0.61, "HSE06": 0.68, "PBEsol": 0.54}, {"member": "Al_Si–S_Si(+1)", "note": "The Al has 3 Si at 2.41 to 2.42 Å and 1 S at 2.49 Å.", "r²SCAN": 1.62, "HSE06": 1.65, "PBEsol": 1.5}, {"member": "Al_Si–Sb_Si(0)", "note": "The Al has 3 Si at 2.40 Å and 1 Sb at 2.61 Å.", "r²SCAN": 0.65, "HSE06": 0.66, "PBEsol": 0.6}, {"member": "Al_Si–Se_Si(+1)", "note": "The Al has 3 Si at 2.40 to 2.41 Å and 1 Se at 2.57 Å.", "r²SCAN": 1.5, "HSE06": 1.53, "PBEsol": 1.38}, {"member": "Al_Si–Te_Si(+1)", "note": "The Al has 3 Si at 2.39 to 2.40 Å and 1 Te at 2.69 Å.", "r²SCAN": 1.32, "HSE06": 1.35, "PBEsol": 1.23}, {"member": "Al_Si–Zn_Si(-1)", "note": "The Al has 3 Si at 2.41 Å and 1 Zn at 2.75 Å. With the hole the far atoms feel only part of the charge that they do of a hole in the perfect crystal (51% in r²SCAN and 71% in HSE06). So some charge may have fallen towards that hole, or another final state may lie close by, and this shift is less sure.", "r²SCAN": 0.87, "HSE06": 1.07}, {"member": "Al_Si–v_Si(+1)", "note": "The Al has 6 Si at 2.77 to 2.83 Å. In r²SCAN an atom of Al_Si–v_Si(+1) moved 0.86 Å from the start, which was HSE06's shape, so the two functionals may differ on its structure. With the hole the lowest empty level lies only 0.14 eV in r²SCAN and 0.10 eV in PBEsol above the highest filled one, at this k-point, and the far atoms feel only part of the charge that they do of a hole in the perfect crystal (62% in r²SCAN and 56% in PBEsol). So some charge may have fallen towards that hole, or another final state may lie close by, and this shift is less sure.", "r²SCAN": 2.06, "HSE06": 2.18, "PBEsol": 1.91}, {"member": "Al_i(+1)", "note": "The Al has 10 Si at 2.48 to 2.77 Å.", "r²SCAN": 2.07, "HSE06": 2.1, "PBEsol": 1.89}], "agreement": {"margin": 0.1, "all methods": {"on_each_member's_sign": {"agree": 21, "disagree": 0, "too_close_to_tell": 3}, "on_each_pair's_order": {"agree": 233, "disagree": 0, "too_close_to_tell": 43}}, "HSE06 against r²SCAN": {"on_each_member's_sign": {"agree": 22, "disagree": 0, "too_close_to_tell": 2}, "on_each_pair's_order": {"agree": 233, "disagree": 0, "too_close_to_tell": 43}, "mean_difference": 0.0358, "mean_absolute_difference_as_percent_of_the_mean_size": 4.2, "mean_absolute_difference_in_changes_between_members_as_percent_of_their_mean_size": 8.0}, "PBEsol against r²SCAN": {"on_each_member's_sign": {"agree": 20, "disagree": 0, "too_close_to_tell": 3}, "on_each_pair's_order": {"agree": 218, "disagree": 0, "too_close_to_tell": 35}, "mean_difference": -0.0896, "mean_absolute_difference_as_percent_of_the_mean_size": 8.9, "mean_absolute_difference_in_changes_between_members_as_percent_of_their_mean_size": 8.5}}}]}